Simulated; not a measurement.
{"material": "Fm-3m BaO(100) on I-4 InPS₄(100)", "family": "junctions of semiconductors and insulators", "design": {"substrate": "InPS4", "film": "BaO", "fit": 1}, "method": "One abrupt interface between two stoichiometric slabs in vacuum, at 0 K, with the film strained to the substrate. Indices are on the axes of each space group's standard setting. Each crystal was relaxed beforehand in r²SCAN+rVV10 in VASP. The learned potential PET-MAD ranked its faces and endings, and with D3 chose the arrangement, and but for magnetic metals and some other magnets set the film's thinning and inner displacements and each slab's far face, which DFT holds as they are. r²SCAN+rVV10 in our DFT code (PAW, 480 eV, dipole correction) relaxed up to 6 Å on each side of the interface, and the same atoms of each slab alone, for up to three pairs of endings. The values are those of the pair with the highest work of separation less the cost of its two cuts, which is the potential's less what the bare slabs gain in DFT. Band edges are those of the unstrained bulk crystals in HSE06, plus any spin–orbit shift from r²SCAN in VASP, lined up by the atoms' potentials in each slab's middle, and followed to the interface along any field there.", "check_against_measurements": {"summary": "The valence offsets were compared with published measurements on 103 pairs, whatever face was measured, and the conduction offsets on 40, many of them derived from measured gaps. They were 0.91 and 0.93 eV off (root mean square). Half of the valence offsets were within 0.38 eV, but 19 missed by over 1 eV, and the worst by 3.9 eV. Sorted afterwards, those with a face that is said to be made neutral by a partly filled plane, or with a warning of a field, did no better than predicting no change, and those with a gap of over 6 eV were about 1.2 eV off. The work and the dipole are unchecked. About a fifth of the library was added after this comparison: most of its magnets, ordered alloys and semimetals, every crystal of over 24 atoms, and those with Pr, Nd or a noble gas.", "properties": {"valence offset": {"bar": "missed, with a mean error in a change of 0.92 eV, against a bar of 0.35 and 1.76 for predicting no change", "least_change_taken_as_resolved": "0.95 eV"}, "conduction offset": {"bar": "missed, with a mean error in a change of 0.70 eV, against a bar of 0.35 and 1.42 for predicting no change", "least_change_taken_as_resolved": "0.95 eV"}}}, "known_limit": "Our DFT code often warns that a k-mesh, which is shifted off Γ, lacks the crystal's symmetry. For 107 bulk crystals with that warning, the HSE06 gaps were within 0.1 eV of VASP's. Its effect on the slabs is untested.", "warnings": ["Nothing tests how far the two crystals would react in time, or whether this interface could be grown. Other faces, endings or oxygen contents can give very different values."], "caution": "Some of these results are doubtful; see the notes after them.", "substrate": {"formula": "InPS4", "space_group": "I-4", "lattice_lengths_A": [5.637, 5.637, 9.058], "face": "(100)", "cells_in_the_ending": 1, "outer_planes_before_relaxing": "S₂, InP at 1.3 Å, S₂ at 2.6 Å, S₂ at 2.9 Å (the cut goes through a plane of S₃, and leaves it partly filled, with S₂)", "on_the_relaxed_bare_face": "each element's outermost atom lies at a depth of 0.0 Å for S, 1.2 Å for P and 2.0 Å for In", "hse06_gap_eV": 3.47, "r2scan_rvv10_gap_without_spin_orbit_coupling_eV": 2.81, "spin_orbit_coupling_included": true, "bare_ionisation_energy_eV": 7.36, "bare_electron_affinity_eV": 3.89}, "film": {"formula": "BaO", "space_group": "Fm-3m", "lattice_lengths_A": [5.516, 5.516, 5.516], "face": "(100)", "cells_in_the_ending": 1, "outer_planes_before_relaxing": "BaO, BaO at 2.8 Å", "on_the_relaxed_bare_face": "each element's outermost atom lies at a depth of 0.0 Å for Ba and 0.1 Å for O", "note": "The lattice lengths are the unstrained crystal's, and the bare levels the strained film's.", "hse06_gap_eV": 3.23, "r2scan_rvv10_gap_without_spin_orbit_coupling_eV": 2.27, "spin_orbit_coupling_included": true, "bare_ionisation_energy_eV": 4.06, "bare_electron_affinity_eV": 0.84}, "fit": "10 cells of BaO(100) on 3 of InPS₄(100), with [01-3] along [001], in 153.2 Å² and 266 atoms; the film is strained by +3.9% and −3.0% in the plane and +0.0% along its normal", "values": {"valence_offset_eV": 1.48, "conduction_offset_eV": 1.24, "work_of_separation_J_per_m2": 0.28, "shortest_distance_across_A": 3.25, "interface_dipole_eV": -1.81, "alignment": "staggered (type II), with the lower conduction edge in InPS₄ and the higher valence edge in BaO"}, "standard_errors": {}, "definitions": {"valence_offset_eV": "The film's valence edge less the substrate's.", "conduction_offset_eV": "The film's conduction edge less the substrate's.", "work_of_separation_J_per_m2": "The energy to part the interface into two relaxed slabs, with the film still strained.", "shortest_distance_across_A": "The shortest distance between an atom of the substrate and one of the film.", "interface_dipole_eV": "How far joining raises the film's levels against the substrate's, from where a common vacuum level puts them."}, "search": ["the learned potential PET-MAD, with D3's dispersion, relaxed 32 placings, and has a work of separation of 0.46 J/m² for this one", "InPS₄ ends, before relaxing and in one cell of its face, in S₂, InP at 1.3 Å, S₂ at 2.6 Å, S₂ at 2.9 Å (the cut goes through a plane of S₃, and leaves it partly filled, with S₂)", "BaO ends, before relaxing and in one cell of its face, in BaO, BaO at 2.8 Å"], "other_endings": [], "bonding": "shortest distance across 3.25 Å (O–S, the film's atom first); contacts within 1.17 times their covalent radii and 0.7 Å of both atoms' shortest: Ba–S 7.2 per nm² at 3.31–3.67 Å", "structure": {"cell_A": [[0.0, 9.058, 0.0], [-16.912, 0.0, 0.0], [0.0, 0.0, 53.76]], "symbols": "S S In P S S S S In P S S S S In P S S S S In P S S S S In P S S S S In P S S S S In P S S S S In P S S S S In P S S S S In P S S S S In P S S S S In P S S S S In P S S S S In P S S S S In P S S S S In P S S S S In P S S S S In P S S S S In P S S S S In P S S S S In P S S Ba O Ba O Ba O Ba O Ba O Ba O Ba O Ba O Ba O Ba O Ba O Ba O Ba O Ba O Ba O Ba O Ba O Ba O Ba O Ba O Ba O Ba O Ba O Ba O Ba O Ba O Ba O Ba O Ba O Ba O Ba O Ba O Ba O Ba O Ba O Ba O Ba O Ba O Ba O Ba O Ba O Ba O Ba O Ba O Ba O Ba O Ba O Ba O Ba O Ba O Ba O Ba O Ba O Ba O Ba O Ba O Ba O Ba O Ba O Ba O Ba O Ba O Ba O Ba O Ba O Ba O Ba O Ba O Ba O Ba O", "substrate_atoms": 126, "positions_from_the_learned_potential_A": [[-7.48, 7.94, 7.39], [-9.93, 5.67, 7.54], [-11.73, 8.21, 9.39], [-8.69, 6.72, 8.54], [-7.2, 5.72, 9.7], [-9.46, 7.91, 10.1], [-10.21, 3.35, 10.2], [-7.04, 1.2, 10.46], [-8.46, 4.53, 11.54], [-11.29, 2.24, 11.54], [-9.94, 1.14, 12.62], [-6.73, 3.34, 12.9], [-7.37, 7.87, 13.02], [-9.8, 5.71, 13.28], [-11.27, 0.0, 14.37], [-8.46, 6.79, 14.37], [-7.11, 5.71, 15.46], [-9.55, 7.87, 15.72], [-10.18, 3.34, 15.84], [-6.99, 1.18, 16.1], [-8.46, 4.53, 17.19], [-11.27, 2.26, 17.19], [-9.93, 1.18, 18.28], [-6.73, 3.34, 18.53], [-7.37, 7.87, 18.66], [-9.8, 5.71, 18.91], [-11.27, 0.0, 20.0], [-8.46, 6.79, 20.0], [-7.11, 5.71, 21.1], [-9.55, 7.89, 21.36], [-10.24, 3.41, 21.52], [-6.96, 1.11, 21.81], [-8.42, 4.51, 22.79], [-11.25, 2.28, 22.88], [-9.8, 1.33, 23.98], [-6.71, 3.35, 24.21], [-7.41, 7.64, 24.19], [-9.78, 5.7, 24.64], [-10.67, 8.25, 24.82], [-8.25, 6.58, 25.78], [-7.18, 5.31, 26.78], [-9.27, 7.99, 26.89], [-1.84, 7.94, 7.39], [-4.3, 5.67, 7.54], [-6.09, 8.21, 9.39], [-3.05, 6.72, 8.54], [-1.56, 5.72, 9.7], [-3.82, 7.91, 10.1], [-4.57, 3.35, 10.2], [-1.4, 1.2, 10.46], [-2.82, 4.53, 11.54], [-5.65, 2.24, 11.54], [-4.31, 1.14, 12.62], [-1.09, 3.34, 12.9], [-1.73, 7.87, 13.02], [-4.17, 5.71, 13.28], [-5.64, 0.0, 14.37], [-2.82, 6.79, 14.37], [-1.47, 5.71, 15.46], [-3.91, 7.87, 15.72], [-4.55, 3.34, 15.84], [-1.35, 1.18, 16.1], [-2.82, 4.53, 17.19], [-5.64, 2.26, 17.19], [-4.29, 1.18, 18.28], [-1.09, 3.34, 18.53], [-1.73, 7.87, 18.66], [-4.17, 5.71, 18.91], [-5.64, 0.0, 20.0], [-2.82, 6.79, 20.0], [-1.47, 5.71, 21.1], [-3.91, 7.89, 21.36], [-4.57, 3.39, 21.5], [-1.31, 1.16, 21.8], [-2.75, 4.48, 22.8], [-5.64, 2.27, 22.84], [-4.22, 1.28, 23.95], [-1.08, 3.33, 24.25], [-1.88, 8.08, 24.29], [-3.99, 5.66, 24.71], [-5.13, 8.19, 24.73], [-2.62, 6.86, 25.79], [-1.2, 6.07, 26.87], [-4.0, 7.92, 26.93], [-13.12, 7.94, 7.39], [-15.57, 5.67, 7.54], [-0.46, 8.21, 9.39], [-14.33, 6.72, 8.54], [-12.84, 5.72, 9.7], [-15.1, 7.91, 10.1], [-15.84, 3.35, 10.2], [-12.68, 1.2, 10.46], [-14.09, 4.53, 11.54], [-0.01, 2.24, 11.54], [-15.58, 1.14, 12.62], [-12.37, 3.34, 12.9], [-13.0, 7.87, 13.02], [-15.44, 5.71, 13.28], [0.0, 0.0, 14.37], [-14.09, 6.79, 14.37], [-12.74, 5.71, 15.46], [-15.18, 7.87, 15.72], [-15.82, 3.34, 15.84], [-12.62, 1.18, 16.1], [-14.09, 4.53, 17.19], [0.0, 2.26, 17.19], [-15.56, 1.18, 18.28], [-12.37, 3.34, 18.53], [-13.0, 7.87, 18.66], [-15.44, 5.71, 18.91], [0.0, 0.0, 20.0], [-14.09, 6.79, 20.0], [-12.74, 5.71, 21.1], [-15.18, 7.89, 21.36], [-15.84, 3.39, 21.58], [-12.56, 1.12, 21.84], [-14.04, 4.54, 22.84], [-16.89, 2.24, 22.9], [-15.51, 1.2, 24.0], [-12.36, 3.33, 24.25], [-13.0, 7.96, 24.26], [-15.24, 5.74, 24.78], [-16.47, 8.15, 24.98], [-13.76, 6.84, 25.83], [-12.54, 5.81, 26.94], [-14.95, 8.1, 26.95], [-2.45, 7.75, 46.37], [-16.83, 6.83, 46.23], [-16.82, 6.85, 43.65], [-2.44, 7.75, 43.71], [-2.45, 7.75, 40.87], [-16.82, 6.85, 40.87], [-16.82, 6.85, 38.12], [-2.45, 7.75, 38.12], [-2.45, 7.75, 35.36], [-16.82, 6.85, 35.36], [-16.79, 6.88, 32.6], [-2.45, 7.75, 32.6], [-0.8, 4.15, 29.8], [-0.0, 6.57, 30.11], [-15.97, 0.51, 46.37], [-13.44, 8.64, 46.23], [-13.44, 8.66, 43.65], [-15.97, 0.5, 43.71], [-15.98, 0.51, 40.87], [-13.44, 8.66, 40.87], [-13.44, 8.66, 38.12], [-15.98, 0.51, 38.12], [-15.98, 0.51, 35.36], [-13.44, 8.66, 35.36], [-13.41, 8.69, 32.59], [-15.98, 0.5, 32.59], [-14.34, 5.99, 29.79], [-13.54, 8.42, 30.08], [-0.75, 4.13, 46.37], [-15.13, 3.21, 46.23], [-15.13, 3.23, 43.65], [-0.75, 4.13, 43.71], [-0.76, 4.13, 40.87], [-15.13, 3.22, 40.87], [-15.13, 3.22, 38.12], [-0.76, 4.13, 38.12], [-0.76, 4.13, 35.36], [-15.13, 3.22, 35.36], [-15.11, 3.28, 32.56], [-0.77, 4.09, 32.62], [-15.94, 0.6, 29.85], [-15.21, 3.03, 29.98], [-10.9, 7.75, 46.37], [-8.37, 6.83, 46.23], [-8.36, 6.85, 43.65], [-10.9, 7.75, 43.71], [-10.9, 7.75, 40.87], [-8.37, 6.85, 40.87], [-8.37, 6.85, 38.12], [-10.9, 7.75, 38.12], [-10.9, 7.75, 35.36], [-8.37, 6.85, 35.36], [-8.35, 6.88, 32.58], [-10.92, 7.73, 32.61], [-9.13, 4.27, 29.72], [-8.4, 6.66, 30.08], [-12.59, 2.32, 46.37], [-10.06, 1.4, 46.23], [-10.06, 1.42, 43.65], [-12.59, 2.32, 43.71], [-12.59, 2.32, 40.87], [-10.06, 1.41, 40.87], [-10.06, 1.41, 38.12], [-12.59, 2.32, 38.12], [-12.59, 2.32, 35.36], [-10.06, 1.41, 35.36], [-10.04, 1.46, 32.54], [-12.61, 2.31, 32.57], [-10.97, 7.75, 29.8], [-10.2, 1.14, 29.99], [-14.28, 5.94, 46.37], [-11.75, 5.02, 46.23], [-11.75, 5.04, 43.65], [-14.28, 5.94, 43.71], [-14.28, 5.94, 40.87], [-11.75, 5.03, 40.87], [-11.75, 5.03, 38.12], [-14.28, 5.94, 38.12], [-14.28, 5.94, 35.36], [-11.75, 5.03, 35.36], [-11.72, 5.06, 32.56], [-14.29, 5.91, 32.63], [-12.56, 2.39, 29.78], [-11.75, 4.78, 30.03], [-7.52, 0.51, 46.37], [-4.99, 8.64, 46.23], [-4.98, 8.66, 43.65], [-7.52, 0.5, 43.71], [-7.52, 0.51, 40.87], [-4.98, 8.66, 40.87], [-4.98, 8.66, 38.12], [-7.52, 0.51, 38.12], [-7.52, 0.51, 35.36], [-4.98, 8.66, 35.36], [-4.99, 8.69, 32.57], [-7.54, 0.5, 32.6], [-5.76, 6.08, 29.75], [-5.07, 8.52, 30.03], [-9.21, 4.13, 46.37], [-6.68, 3.21, 46.23], [-6.67, 3.23, 43.65], [-9.21, 4.13, 43.71], [-9.21, 4.13, 40.87], [-6.67, 3.22, 40.87], [-6.67, 3.22, 38.12], [-9.21, 4.13, 38.12], [-9.21, 4.13, 35.36], [-6.67, 3.22, 35.36], [-6.67, 3.29, 32.54], [-9.2, 4.11, 32.61], [-7.58, 0.53, 29.79], [-6.78, 2.95, 30.0], [-4.14, 2.32, 46.37], [-1.6, 1.4, 46.23], [-1.6, 1.42, 43.65], [-4.13, 2.32, 43.71], [-4.14, 2.32, 40.87], [-1.6, 1.41, 40.87], [-1.6, 1.41, 38.12], [-4.14, 2.32, 38.12], [-4.14, 2.32, 35.36], [-1.6, 1.41, 35.36], [-1.6, 1.45, 32.58], [-4.15, 2.3, 32.58], [-2.35, 7.8, 29.84], [-1.64, 1.22, 30.0], [-5.83, 5.94, 46.37], [-3.3, 5.02, 46.23], [-3.29, 5.04, 43.65], [-5.83, 5.94, 43.71], [-5.83, 5.94, 40.87], [-3.29, 5.03, 40.87], [-3.29, 5.03, 38.12], [-5.83, 5.94, 38.12], [-5.83, 5.94, 35.36], [-3.29, 5.03, 35.36], [-3.28, 5.07, 32.57], [-5.82, 5.95, 32.62], [-4.18, 2.33, 29.81], [-3.42, 4.79, 30.04]], "relaxed_positions_A": [[-7.48, 7.94, 7.39], [-9.93, 5.67, 7.54], [-11.73, 8.21, 9.39], [-8.69, 6.72, 8.54], [-7.2, 5.72, 9.7], [-9.46, 7.91, 10.1], [-10.21, 3.35, 10.2], [-7.04, 1.2, 10.46], [-8.46, 4.53, 11.54], [-11.29, 2.24, 11.54], [-9.94, 1.14, 12.62], [-6.73, 3.34, 12.9], [-7.37, 7.87, 13.02], [-9.8, 5.71, 13.28], [-11.27, 0.0, 14.37], [-8.46, 6.79, 14.37], [-7.11, 5.71, 15.46], [-9.55, 7.87, 15.72], [-10.18, 3.34, 15.84], [-6.99, 1.18, 16.1], [-8.46, 4.53, 17.19], [-11.27, 2.26, 17.19], [-9.93, 1.18, 18.28], [-6.73, 3.34, 18.53], [-7.37, 7.87, 18.66], [-9.8, 5.71, 18.91], [-11.27, 0.0, 20.0], [-8.46, 6.79, 20.0], [-7.11, 5.71, 21.1], [-9.53, 7.9, 21.35], [-10.23, 3.43, 21.49], [-6.89, 1.13, 21.83], [-8.48, 4.59, 22.83], [-11.23, 2.25, 22.84], [-9.77, 1.24, 23.87], [-6.77, 3.41, 24.17], [-7.38, 7.63, 24.23], [-9.8, 5.67, 24.71], [-10.65, 8.2, 24.86], [-8.21, 6.57, 25.81], [-7.19, 5.28, 26.84], [-9.27, 8.0, 26.92], [-1.84, 7.94, 7.39], [-4.3, 5.67, 7.54], [-6.09, 8.21, 9.39], [-3.05, 6.72, 8.54], [-1.56, 5.72, 9.7], [-3.82, 7.91, 10.1], [-4.57, 3.35, 10.2], [-1.4, 1.2, 10.46], [-2.82, 4.53, 11.54], [-5.65, 2.24, 11.54], [-4.31, 1.14, 12.62], [-1.09, 3.34, 12.9], [-1.73, 7.87, 13.02], [-4.17, 5.71, 13.28], [-5.64, 0.0, 14.37], [-2.82, 6.79, 14.37], [-1.47, 5.71, 15.46], [-3.91, 7.87, 15.72], [-4.55, 3.34, 15.84], [-1.35, 1.18, 16.1], [-2.82, 4.53, 17.19], [-5.64, 2.26, 17.19], [-4.29, 1.18, 18.28], [-1.09, 3.34, 18.53], [-1.73, 7.87, 18.66], [-4.17, 5.71, 18.91], [-5.64, 0.0, 20.0], [-2.82, 6.79, 20.0], [-1.47, 5.71, 21.1], [-3.94, 7.87, 21.36], [-4.58, 3.49, 21.47], [-1.32, 1.16, 21.77], [-2.76, 4.47, 22.88], [-5.59, 2.36, 22.86], [-4.23, 1.51, 24.08], [-0.99, 3.32, 24.22], [-2.09, 7.88, 24.19], [-3.93, 5.24, 24.98], [-4.93, 8.12, 24.43], [-2.72, 6.73, 25.83], [-1.13, 6.26, 26.94], [-4.1, 7.81, 26.9], [-13.12, 7.94, 7.39], [-15.57, 5.67, 7.54], [-0.46, 8.21, 9.39], [-14.33, 6.72, 8.54], [-12.84, 5.72, 9.7], [-15.1, 7.91, 10.1], [-15.84, 3.35, 10.2], [-12.68, 1.2, 10.46], [-14.09, 4.53, 11.54], [-0.01, 2.24, 11.54], [-15.58, 1.14, 12.62], [-12.37, 3.34, 12.9], [-13.0, 7.87, 13.02], [-15.44, 5.71, 13.28], [0.0, 0.0, 14.37], [-14.09, 6.79, 14.37], [-12.74, 5.71, 15.46], [-15.18, 7.87, 15.72], [-15.82, 3.34, 15.84], [-12.62, 1.18, 16.1], [-14.09, 4.53, 17.19], [0.0, 2.26, 17.19], [-15.56, 1.18, 18.28], [-12.37, 3.34, 18.53], [-13.0, 7.87, 18.66], [-15.44, 5.71, 18.91], [0.0, 0.0, 20.0], [-14.09, 6.79, 20.0], [-12.74, 5.71, 21.1], [-15.17, 7.89, 21.36], [-15.76, 3.27, 21.55], [-12.58, 1.14, 21.78], [-14.05, 4.5, 22.86], [-16.84, 2.15, 22.91], [-15.6, 1.01, 24.03], [-12.33, 3.28, 24.23], [-12.95, 7.87, 24.2], [-15.2, 5.62, 24.81], [-16.68, 7.9, 25.13], [-13.7, 6.79, 25.81], [-12.47, 5.79, 26.96], [-14.87, 8.08, 26.92], [-2.43, 7.78, 46.32], [-16.81, 6.86, 46.18], [-16.81, 6.88, 43.6], [-2.43, 7.78, 43.66], [-2.43, 7.78, 40.82], [-16.81, 6.87, 40.82], [-16.81, 6.87, 38.06], [-2.43, 7.78, 38.06], [-2.43, 7.78, 35.3], [-16.81, 6.87, 35.3], [-16.8, 6.89, 32.54], [-2.43, 7.78, 32.5], [-0.77, 4.18, 29.73], [0.07, 6.68, 30.02], [-15.96, 0.53, 46.32], [-13.43, 8.67, 46.18], [-13.42, 8.69, 43.6], [-15.96, 0.53, 43.66], [-15.96, 0.53, 40.82], [-13.43, 8.68, 40.82], [-13.43, 8.68, 38.06], [-15.96, 0.53, 38.06], [-15.96, 0.53, 35.3], [-13.43, 8.68, 35.3], [-13.41, 8.71, 32.54], [-15.97, 0.54, 32.49], [-14.31, 6.0, 29.74], [-13.49, 8.55, 30.02], [-0.74, 4.16, 46.32], [-15.12, 3.23, 46.18], [-15.12, 3.25, 43.6], [-0.74, 4.15, 43.66], [-0.74, 4.15, 40.82], [-15.12, 3.25, 40.82], [-15.12, 3.25, 38.06], [-0.74, 4.15, 38.06], [-0.74, 4.15, 35.3], [-15.12, 3.25, 35.3], [-15.11, 3.29, 32.52], [-0.75, 4.14, 32.5], [-15.92, 0.61, 29.79], [-15.16, 3.12, 29.96], [-10.89, 7.78, 46.32], [-8.36, 6.86, 46.18], [-8.35, 6.88, 43.6], [-10.89, 7.78, 43.66], [-10.89, 7.78, 40.82], [-8.35, 6.87, 40.82], [-8.35, 6.87, 38.06], [-10.89, 7.78, 38.06], [-10.89, 7.78, 35.3], [-8.35, 6.87, 35.3], [-8.34, 6.9, 32.53], [-10.9, 7.76, 32.52], [-9.12, 4.27, 29.67], [-8.37, 6.77, 30.01], [-12.58, 2.35, 46.32], [-10.05, 1.42, 46.18], [-10.04, 1.44, 43.6], [-12.58, 2.34, 43.66], [-12.58, 2.34, 40.82], [-10.04, 1.44, 40.82], [-10.04, 1.44, 38.06], [-12.58, 2.34, 38.06], [-12.58, 2.34, 35.3], [-10.04, 1.44, 35.3], [-10.03, 1.47, 32.49], [-12.58, 2.34, 32.48], [-10.94, 7.77, 29.77], [-10.13, 1.25, 29.93], [-14.27, 5.97, 46.32], [-11.74, 5.04, 46.18], [-11.73, 5.07, 43.6], [-14.27, 5.96, 43.66], [-14.27, 5.97, 40.82], [-11.73, 5.06, 40.82], [-11.73, 5.06, 38.06], [-14.27, 5.97, 38.06], [-14.27, 5.97, 35.3], [-11.73, 5.06, 35.3], [-11.71, 5.07, 32.52], [-14.27, 5.95, 32.52], [-12.54, 2.41, 29.74], [-11.7, 4.88, 29.98], [-7.51, 0.53, 46.32], [-4.97, 8.67, 46.18], [-4.97, 8.69, 43.6], [-7.5, 0.53, 43.66], [-7.51, 0.53, 40.82], [-4.97, 8.68, 40.82], [-4.97, 8.68, 38.06], [-7.51, 0.53, 38.06], [-7.51, 0.53, 35.3], [-4.97, 8.68, 35.3], [-4.97, 8.72, 32.52], [-7.52, 0.53, 32.49], [-5.74, 6.1, 29.71], [-5.02, 8.62, 29.97], [-9.2, 4.16, 46.32], [-6.66, 3.23, 46.18], [-6.66, 3.25, 43.6], [-9.19, 4.15, 43.66], [-9.2, 4.15, 40.82], [-6.66, 3.25, 40.82], [-6.66, 3.25, 38.06], [-9.2, 4.15, 38.06], [-9.2, 4.15, 35.3], [-6.66, 3.25, 35.3], [-6.65, 3.28, 32.49], [-9.18, 4.15, 32.49], [-7.55, 0.55, 29.72], [-6.72, 3.06, 29.94], [-4.12, 2.35, 46.32], [-1.59, 1.42, 46.18], [-1.59, 1.44, 43.6], [-4.12, 2.34, 43.66], [-4.12, 2.34, 40.82], [-1.59, 1.44, 40.82], [-1.59, 1.44, 38.06], [-4.12, 2.34, 38.06], [-4.12, 2.34, 35.3], [-1.59, 1.44, 35.3], [-1.59, 1.47, 32.52], [-4.13, 2.33, 32.48], [-2.36, 7.85, 29.75], [-1.61, 1.31, 29.95], [-5.81, 5.97, 46.32], [-3.28, 5.04, 46.18], [-3.28, 5.07, 43.6], [-5.81, 5.96, 43.66], [-5.82, 5.97, 40.82], [-3.28, 5.06, 40.82], [-3.28, 5.06, 38.06], [-5.82, 5.97, 38.06], [-5.82, 5.97, 35.3], [-3.28, 5.06, 35.3], [-3.28, 5.08, 32.52], [-5.8, 5.98, 32.51], [-4.16, 2.35, 29.72], [-3.34, 4.88, 29.98]], "largest_force_eV_per_A": 0.077}, "notes_on_the_results": {"warnings": ["InPS₄'s bare levels, and so the dipole, are those of its partly filled plane, and may be far from a real surface's. So may the line-up, where the crystals hardly bond.", "The slab of BaO carries a field, by which its levels are put 0.15 eV higher at the interface than in its middle. The values are less sure for that.", "The joined cell has next to no gap in r²SCAN, so the offsets depend on how the states there are filled.", "The joined cell has rearranged, moving an atom of In in InPS₄ by 1.7 Å, and another search could end elsewhere."]}, "run_times": ["structure search with the learned potential PET-MAD and D3 (266 atoms): 408 s on 16 vCPUs (AMD EPYC).", "r²SCAN+rVV10 potentials and edges of a bulk crystal in our DFT code, 2 runs (2 to 6 atoms): 4 to 9 s each on 16 vCPUs (AMD EPYC).", "HSE06 band edges of a bulk crystal in our DFT code, 2 runs (2 to 6 atoms): 5 to 31 s each on 16 vCPUs (AMD EPYC, Intel Xeon).", "r²SCAN+rVV10 relaxation of a slab in our DFT code, 4 runs (126 to 266 atoms): 109 to 4,070 s each on 16 vCPUs (AMD EPYC, Intel Xeon).", "r²SCAN+rVV10 single point of a slab in our DFT code (266 atoms): 685 s on 60 vCPUs (Intel Xeon).", "r²SCAN+rVV10 single point of a slab in our DFT code, 2 runs (126 to 140 atoms): 98 to 243 s each on 16 vCPUs (AMD EPYC, Intel Xeon)."]}